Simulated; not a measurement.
{"property": "the segregation of a surface solute to a step, and its effect on the step's energy", "crystal": "fcc Pt", "terrace": "(111)", "step": "the B step (close-packed, with a triangular microfacet)", "guest": "Ag", "series": ["Solutes at the B step (close-packed, with a triangular microfacet) on Pt(111), by the guest", "Ag as a solute at steps, by the surface and its step"], "method": "Plane-wave PAW DFT in VASP 6.6.1, in r²SCAN+rVV10, PBEsol and RPBE, with the datasets Ag and Pt (made for PBE), a cutoff of 400 eV and 0.3 eV of first-order Methfessel–Paxton smearing, from which the energies are extrapolated to none. In rVV10, b is 11.95. PBEsol relaxed the atoms, keeping their symmetry, until no force passed 0.018 eV/Å, with rough real-space projectors and 8 k-points in the whole zone. Each method's energy is a single point on that structure, stretched to the method's own bulk lattice, on 16 k-points in PBEsol and as dense a mesh in the others. The runs have no spin. There is no spin–orbit, zero-point or thermal term. No reconstruction was tried, though some real faces and edges have one. The slab is a (332) vicinal face of 81 atoms, about 5 layers thick with its lowest 39 atoms held, whose terraces are 12.8 Å wide. It has one guest in each 8.3 Å along the steps. All sites share that cell and k-mesh, and the single points have a dipole correction.", "definitions": "The guest took the place of one Pt atom in the top layer: in the terrace's middle, in the step's edge, or in its foot, which is the lower terrace's first bare row. It was also added against the step, where the next row would begin, and in each sort of hollow in the terrace's middle. Those slabs have one more Pt atom, which is counted at the bulk metal's energy, as if it came from a kink. Deeper sites, kinks and pairs of guests weren't tried, and any of them may lie lower. The binding is the lowest energy in the terrace's middle less the lowest at the step, so a positive one means that the guest gathers at steps. The ratio of occupancies is the Boltzmann factor of that alone, for dilute guests in equilibrium. The change in the step's energy is for moving one guest from the terraces to each 8.3 Å of step. Distances are PBEsol's, with the edge and the terrace's plane taken at the unrelaxed sites, and neighbours' coordinates are along the step, across it towards the lower terrace, and up from the terrace. A change in the work function is from the clean slab's, is converged only to about 0.04 eV, and is left out where a run's density hadn't settled enough for that.", "known_errors": "This method missed our check against 30 observations of whether a guest gathers at steps, which asked it to beat always guessing steps. The sign of r²SCAN+rVV10's binding was right in 27 of the 29 that it was run on, and PBEsol's and RPBE's in 28 of 30, exactly as many as by that guess. Every wrong sign was that of a binding within about 0.06 eV of zero, and r²SCAN+rVV10's for Fe in Pt compared unlike magnetic states. The test is weak: only two of the observed guests stay on terraces, several were seen as rows and not as single atoms, and it doesn't test the binding's size. Those counts are for our usual k-mesh. On a denser one, r²SCAN+rVV10's binding of S on Cu(100) goes from just under zero to 0.02 eV, which makes that sign wrong too. The cell's size is the largest numerical error that we found. In PBEsol tests of guests on Cu, Mo and Ru, terraces about 1.5 times as wide moved the binding by 0.01 to 0.12 eV, which is 5 to 40% of those over 0.1 eV. From five to seven layers, that of Cu in Mo ranged from 0.30 to 0.35 eV. From five to eight, that of In in Cu fell from 0.13 to 0.09 eV, though on a denser k-mesh only from 0.11 to 0.10. Denser meshes moved four guests' bindings by at most 0.02 eV (17%), but that of S on a thinner slab of Cu(100) from 0.03 to 0.06 eV. For 40 guests on Cu and Ag that we chose for their sensitivity to the mesh, one 1.4 times as dense each way as our usual one moved the bindings by a median of 0.03 eV and by at most 0.05 eV, and those over 0.1 eV by 4 to 30%. On Al, a mesh 1.7 times as dense each way as our usual one moved them by up to 0.05 eV, which took that of Ag from 0.25 to 0.20 eV (20%). Relaxing in each method moved those of In and O on Cu, which have no spin, by under 0.01 eV (5%). In r²SCAN+rVV10 it lowered that of Mo in Cu, whose moment differs between methods, by 0.03 eV (19%). Randomly moved starts found no lower site in four cases.", "binding_to_the_step_eV": {"r²SCAN+rVV10": 0.27, "PBEsol": 0.31, "RPBE": 0.29}, "agreement": "The methods agree on its sign, and their range is 12% of their mean.", "energies_relative_to_that_in_the_terrace_eV": {"in the edge": {"r²SCAN+rVV10": -0.27, "PBEsol": -0.31, "RPBE": -0.29}, "in the foot": {"r²SCAN+rVV10": 0.2, "PBEsol": 0.23, "RPBE": 0.2}, "added against the step": {"r²SCAN+rVV10": -0.19, "PBEsol": -0.22, "RPBE": -0.26}, "added on the terrace": {"r²SCAN+rVV10": 0.32, "PBEsol": 0.32, "RPBE": 0.06}}, "lowest_at_the_step": {"r²SCAN+rVV10": "in the edge", "PBEsol": "in the edge", "RPBE": "in the edge, or added against the step, within 0.05 eV"}, "check_of_the_k_mesh": "On the relaxations' mesh, which is about 1.5 times as coarse each way, PBEsol's binding changes by +0 meV (0%), and its energies relative to the terrace by up to 14 meV. The values' own mesh usually errs by much less.", "log10_of_the_ratio_of_the_best_step_site's_occupancy_to_the_best_terrace_site's": {"25 °C": {"r²SCAN+rVV10": 4.6, "PBEsol": 5.2, "RPBE": 4.9}, "200 °C": {"r²SCAN+rVV10": 2.9, "PBEsol": 3.3, "RPBE": 3.1}, "400 °C": {"r²SCAN+rVV10": 2.0, "PBEsol": 2.3, "RPBE": 2.2}}, "change_in_the_step's_energy_at_this_coverage_meV_per_ang": {"r²SCAN+rVV10": -33, "PBEsol": -37, "RPBE": -34}, "clean_step_energy_from_thicker_slabs_meV_per_ang": {"r²SCAN+rVV10": 89, "PBEsol": 101, "RPBE": 55}, "sites": [{"site": 1, "place": "in the terrace", "nearest_atoms": "6 Pt of the terrace at 2.75 to 2.80 Å and 3 Pt beneath the surface at 3.00 to 3.02 Å", "above_the_terrace's_plane_ang": 0.31, "energy_relative_to_that_in_the_terrace_eV": {"r²SCAN+rVV10": 0.0, "PBEsol": 0.0, "RPBE": 0.0}, "change_in_the_work_function_eV": {"PBEsol": -0.05}, "neighbours_from_the_guest_ang": ["Pt 1.41 -2.35 -0.30", "Pt -1.41 -2.35 -0.30", "Pt 1.41 2.34 -0.37", "Pt -1.41 2.34 -0.37", "Pt 2.78 -0.01 -0.34", "Pt -2.78 -0.01 -0.34", "Pt 0.00 -1.60 -2.54", "Pt 1.37 0.74 -2.59", "Pt -1.37 0.74 -2.59"]}, {"site": 2, "place": "in the edge", "nearest_atoms": "1 Pt beneath the surface at 2.80 Å, 2 Pt of the terrace at 2.81 Å, 2 Pt of the foot at 2.82 Å and 2 Pt of the edge at 2.83 Å", "beyond_the_edge_ang": -0.09, "above_the_edge_ang": 0.13, "energy_relative_to_that_in_the_terrace_eV": {"r²SCAN+rVV10": -0.27, "PBEsol": -0.31, "RPBE": -0.29}, "change_in_the_work_function_eV": {"PBEsol": -0.12}, "neighbours_from_the_guest_ang": ["Pt 0.00 -1.42 -2.41", "Pt -1.39 -2.44 -0.21", "Pt 1.39 -2.44 -0.21", "Pt -1.38 1.03 -2.24", "Pt 1.38 1.03 -2.24", "Pt 2.81 -0.15 -0.27", "Pt -2.81 -0.15 -0.27"]}, {"site": 3, "place": "in the foot", "nearest_atoms": "2 Pt of the edge at 2.73 Å, 2 Pt of the terrace at 2.74 Å, 2 Pt of the foot at 2.77 Å and 5 Pt beneath the surface at 2.86 to 3.00 Å", "beyond_the_edge_ang": 1.0, "above_the_edge_ang": -2.05, "energy_relative_to_that_in_the_terrace_eV": {"r²SCAN+rVV10": 0.2, "PBEsol": 0.23, "RPBE": 0.2}, "neighbours_from_the_guest_ang": ["Pt 1.41 -1.28 1.96", "Pt -1.41 -1.28 1.96", "Pt 1.41 2.35 -0.21", "Pt -1.41 2.35 -0.21", "Pt 2.77 -0.02 -0.05", "Pt -2.77 -0.02 -0.05", "Pt 1.39 0.63 -2.42", "Pt -1.39 0.63 -2.42", "Pt 1.39 -2.57 -0.31", "Pt -1.39 -2.57 -0.31", "Pt 0.00 -1.70 -2.47"]}, {"site": 4, "place": "added against the step", "nearest_atoms": "1 Pt of the foot at 2.67 Å, 2 Pt of the terrace at 2.81 Å and 2 Pt of the edge at 2.82 Å", "beyond_the_edge_ang": 2.26, "above_the_edge_ang": 0.02, "energy_relative_to_that_in_the_terrace_eV": {"r²SCAN+rVV10": -0.19, "PBEsol": -0.22, "RPBE": -0.26}, "change_in_the_work_function_eV": {"PBEsol": -0.23}, "neighbours_from_the_guest_ang": ["Pt 0.00 -1.37 -2.30", "Pt -1.39 1.07 -2.19", "Pt 1.39 1.07 -2.19", "Pt -1.39 -2.45 -0.13", "Pt 1.39 -2.45 -0.13"]}, {"site": 5, "place": "added on the terrace, in an fcc hollow", "nearest_atoms": "3 Pt of the terrace at 2.68 to 2.69 Å", "above_the_terrace's_plane_ang": 2.13, "energy_relative_to_that_in_the_terrace_eV": {"r²SCAN+rVV10": 0.32, "PBEsol": 0.32, "RPBE": 0.06}, "change_in_the_work_function_eV": {"PBEsol": -0.62}, "neighbours_from_the_guest_ang": ["Pt 0.00 -1.62 -2.14", "Pt 1.43 0.76 -2.15", "Pt -1.43 0.76 -2.15"]}, {"site": 6, "place": "added on the terrace, in an hcp hollow", "nearest_atoms": "3 Pt of the terrace at 2.69 to 2.71 Å", "above_the_terrace's_plane_ang": 2.16, "energy_above_this_place's_lowest_in_the_relaxations_eV": {"PBEsol": 0.03}}], "clean_slab_in_PBEsol": {"work_function_eV": 5.62, "atom_of_the_terrace": {"neighbours_within_3.3_ang": 9, "filled_d_states'_centre_relative_to_the_Fermi_level_eV": -2.84}, "atom_of_the_foot": {"neighbours_within_3.3_ang": 11, "filled_d_states'_centre_relative_to_the_Fermi_level_eV": -3.02}, "atom_of_the_edge": {"neighbours_within_3.3_ang": 7, "filled_d_states'_centre_relative_to_the_Fermi_level_eV": -2.65}}, "bulk_lattices_ang": {"r²SCAN+rVV10": {"a": 3.935}, "PBEsol": {"a": 3.917}, "RPBE": {"a": 3.991}}, "doubts": ["This metal is nearly magnetic, and spin wasn't tried, so r²SCAN+rVV10's values may not be of its lowest state."], "run_times": ["r²SCAN+rVV10 fit of a bulk lattice, in VASP (1 atoms): 153 s on 16 vCPUs (AMD EPYC).", "PBEsol fit of a bulk lattice, in VASP (1 atoms): 38 s on 16 vCPUs (AMD EPYC).", "RPBE fit of a bulk lattice, in VASP (1 atoms): 43 s on 16 vCPUs (AMD EPYC).", "PBEsol relaxation of a slab, in VASP (27 atoms): 990 s on 16 vCPUs (AMD EPYC).", "PBEsol relaxation of a slab, in VASP, 6 runs (81 to 82 atoms): 950 to 1,830 s each on 32 vCPUs (AMD EPYC, Intel Xeon).", "PBEsol single point of a slab, in VASP, 6 runs (81 to 82 atoms): 1,105 to 1,596 s each on 32 vCPUs (AMD EPYC, Intel Xeon).", "r²SCAN+rVV10 single point of a slab, in VASP, 5 runs (81 to 82 atoms): 2,004 to 3,784 s each on 32 vCPUs (AMD EPYC, Intel Xeon).", "RPBE single point of a slab, in VASP, 5 runs (81 to 82 atoms): 1,340 to 2,349 s each on 32 vCPUs (AMD EPYC)."]}